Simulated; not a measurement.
{"material": "amorphous Si₃₈Al₃₃La₂₉ oxynitride with 8% N", "family": "silicate, aluminate and oxynitride glasses", "design": {"Al": 33, "Mg": 0, "Sr": 0, "La": 29, "Y": 0, "Sc": 0, "Ta": 0, "Ti": 0, "nitrogen": 8}, "nominal_atomic_percent": {"Si": 14.48, "Al": 12.57, "La": 11.05, "O": 56.95, "N": 4.95}, "method": "One small cell of this glass, which a learned potential quenched from the melt. r²SCAN in the DFT code relaxed the atoms without spin, in a cell whose volume the potential had set, and HSE06 was run on the result. A gap lies between a cell's highest filled and lowest empty levels at Γ, so tail and defect states count. The formation energy is from the elements' crystals and O₂ and N₂ molecules, with no correction. The quench is many orders of magnitude faster than any real melt's, and the glass has no hydrogen or pores, so a deposited film may be denser or lighter. This composition may crystallise, unmix or lose nitrogen when it is really melted.", "check_against_measurements": "None of these values has been checked against measurements.", "atoms_in_the_cell": {"Al": 10, "La": 8, "N": 4, "O": 45, "Si": 12}, "shows_crystalline_order": false, "formation_energy_ev_per_atom": -3.06, "r2scan_gap_ev": 3.525, "hse06_gap_ev": 4.584, "relaxation": {"converged": true, "steps": 11, "energy_change_ev": -0.116, "largest_force_left_ev_per_angstrom": 0.044}, "structure_from_the_learned_potential": {"cubic_cell_side_angstrom": 10.275, "positions_angstrom": {"Al": [[9.757, 8.851, 3.907], [1.774, 9.824, 9.317], [2.048, 2.916, 6.363], [2.418, 8.243, 1.598], [9.479, 3.656, 5.287], [8.601, 2.385, 2.058], [2.272, 0.074, 3.836], [0.15, 4.221, 2.511], [5.458, 4.247, 9.835], [9.823, 6.466, 6.058]], "La": [[2.572, 6.736, 8.285], [10.03, 0.302, 6.438], [5.572, 4.929, 6.156], [2.262, 6.418, 4.37], [5.937, 7.218, 2.341], [8.063, 9.557, 9.638], [4.574, 1.075, 1.65], [9.663, 5.308, 9.579]], "N": [[4.44, 3.229, 2.789], [4.719, 0.153, 7.39], [7.468, 1.231, 7.618], [4.374, 8.25, 9.05]], "O": [[0.202, 6.265, 7.674], [6.924, 2.738, 2.229], [2.932, 3.799, 5.097], [8.643, 8.004, 2.738], [0.329, 2.591, 6.053], [0.092, 5.155, 5.007], [9.79, 5.711, 1.873], [3.564, 7.135, 2.386], [2.899, 9.776, 2.283], [8.089, 6.517, 5.917], [0.182, 7.844, 5.197], [2.1, 9.311, 7.603], [1.84, 8.325, 10.222], [6.395, 7.089, 7.609], [3.607, 6.304, 6.163], [8.41, 9.923, 4.543], [2.487, 1.744, 3.449], [2.36, 1.22, 6.431], [5.843, 0.128, 10.01], [6.653, 7.424, 0.002], [0.181, 0.41, 9.21], [9.039, 1.111, 0.852], [9.345, 3.17, 3.526], [0.832, 7.914, 2.449], [9.416, 7.605, 0.192], [6.123, 0.811, 5.185], [6.183, 5.138, 3.701], [6.122, 9.625, 2.956], [1.442, 2.39, 10.023], [8.2, 3.729, 6.563], [3.193, 9.483, 5.107], [1.73, 5.004, 9.903], [2.444, 3.713, 7.854], [4.888, 5.671, 8.965], [1.842, 4.291, 2.862], [3.972, 3.287, 10.011], [9.311, 2.795, 8.865], [0.588, 10.189, 4.178], [8.37, 8.821, 7.328], [9.804, 3.329, 1.041], [5.391, 2.792, 6.723], [3.289, 0.364, 9.752], [6.45, 8.427, 5.312], [5.943, 4.884, 1.147], [6.935, 3.796, 8.93]], "Si": [[7.378, 7.824, 6.532], [5.944, 1.259, 6.775], [4.605, 9.91, 9.043], [2.969, 3.267, 3.533], [6.778, 9.81, 4.436], [9.728, 7.321, 1.739], [3.197, 10.13, 6.607], [5.881, 3.997, 2.549], [10.123, 1.929, 10.064], [5.605, 7.165, 9.062], [2.443, 3.578, 9.482], [7.871, 2.839, 7.944]]}}, "structure_relaxed_by_dft": {"cubic_cell_side_angstrom": 10.275, "positions_angstrom": {"Al": [[9.713, 8.876, 3.972], [1.806, 9.82, 9.336], [2.041, 2.921, 6.368], [2.479, 8.193, 1.585], [9.48, 3.679, 5.267], [8.584, 2.411, 2.02], [2.251, 0.046, 3.831], [0.136, 4.225, 2.445], [5.448, 4.243, 9.804], [9.817, 6.494, 6.067]], "La": [[2.571, 6.728, 8.309], [10.046, 0.325, 6.462], [5.555, 4.927, 6.102], [2.273, 6.402, 4.361], [5.977, 7.194, 2.288], [8.057, 9.559, 9.644], [4.538, 1.065, 1.703], [9.557, 5.376, 9.565]], "N": [[4.421, 3.252, 2.772], [4.708, 0.18, 7.415], [7.432, 1.265, 7.62], [4.436, 8.255, 9.086]], "O": [[0.176, 6.293, 7.693], [6.896, 2.693, 2.213], [2.926, 3.789, 5.084], [8.716, 8.045, 2.74], [0.324, 2.583, 6.001], [0.086, 5.179, 5.027], [9.738, 5.721, 1.859], [3.652, 7.105, 2.371], [2.906, 9.73, 2.297], [8.093, 6.573, 5.855], [0.208, 7.883, 5.236], [2.139, 9.281, 7.627], [1.881, 8.312, 10.219], [6.395, 7.011, 7.589], [3.584, 6.293, 6.147], [8.371, 9.914, 4.624], [2.538, 1.707, 3.438], [2.319, 1.214, 6.484], [5.871, 0.136, 10.047], [6.738, 7.35, 10.22], [0.211, 0.419, 9.189], [9.055, 1.12, 0.835], [9.324, 3.198, 3.491], [0.936, 7.802, 2.451], [9.477, 7.663, 0.217], [6.089, 0.832, 5.188], [6.214, 5.116, 3.667], [6.128, 9.591, 2.995], [1.452, 2.38, 10.069], [8.202, 3.74, 6.547], [3.165, 9.5, 5.129], [1.69, 5.012, 9.918], [2.386, 3.721, 7.865], [4.862, 5.672, 8.969], [1.811, 4.251, 2.85], [3.953, 3.307, 9.989], [9.341, 2.787, 8.814], [0.552, 10.215, 4.133], [8.341, 8.798, 7.383], [9.76, 3.355, 0.989], [5.356, 2.815, 6.708], [3.318, 0.341, 9.797], [6.394, 8.458, 5.389], [5.965, 4.845, 1.119], [6.961, 3.828, 8.914]], "Si": [[7.357, 7.821, 6.552], [5.916, 1.286, 6.776], [4.637, 9.92, 9.074], [2.953, 3.252, 3.527], [6.735, 9.804, 4.485], [9.797, 7.338, 1.757], [3.192, 10.136, 6.624], [5.878, 3.981, 2.524], [10.131, 1.942, 10.037], [5.629, 7.134, 9.048], [2.412, 3.593, 9.489], [7.884, 2.853, 7.932]]}}, "run_times": ["a learned potential's quench at 7 K/ps in LAMMPS, 4 melts to a run, 4 runs (399 atoms): 3,609 to 4,575 s each on 4 vCPUs (AMD EPYC).", "a learned potential's quench of 6 small cells in LAMMPS (79 atoms): 279 s on 4 vCPUs (AMD EPYC).", "r²SCAN relaxation, 6 runs (79 to 81 atoms): 36 to 123 s each on 16 vCPUs (AMD EPYC, Intel Xeon).", "r²SCAN single point, 6 runs (79 to 81 atoms): 11 to 24 s each on 16 vCPUs (Intel Xeon).", "HSE06 single point, 6 runs (79 to 81 atoms): 19 to 34 s each on 16 vCPUs (Intel Xeon)."]}